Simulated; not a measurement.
{"formula": "RaMoO4", "space_group": "I4_1/a", "property": "effective masses", "method": {"name": "r²SCAN without spin–orbit coupling or phonons, as the bare bands' conductivity masses, averaged over each edge's carriers at 300 K", "program": "The DFT code and BoltzTraP2 26.3.1"}, "notes": ["A carrier's mass is the harmonic mean over directions.", "The distance to the next band is the least at one k-point, among the states within 0.1 eV of the edge.", "Spin–orbit coupling on its heavy atoms can change the masses markedly.", "The remaining notes are on the crystal's structure and ground state.", "Nearly all the compounds of Ra from which the hull is built are copies of like elements' compounds, so a missing competing phase is likelier than usual.", "In a wide-gap oxide of Ti, V, Nb, Ta, Mo or W, the gap in r²SCAN is typically 0 to 15% below the measured edge of absorption, by our tests."], "caution": "Some of these results are doubtful; see the notes after them.", "values": {"electron_mass_mₑ": 2.3, "electron_masses_by_direction_mₑ": {"in the ab plane": 1.7, "along c": 9.3}, "electron_density_of_states_mass_mₑ": 2.7, "effective_density_of_conduction_states_at_300_K_per_cm3": 1.1e+20, "conduction_bottom_at": "Γ", "distance_to_the_next_conduction_band_eV": 0.0, "hole_mass_mₑ": 5.0, "hole_masses_by_direction_mₑ": {"in the ab plane": 4.0, "along c": 11}, "hole_density_of_states_mass_mₑ": 12, "effective_density_of_valence_states_at_300_K_per_cm3": 1.1e+21, "valence_top_at": "Γ", "distance_to_the_next_valence_band_eV": 0.0}, "structure": {"origin_choice": 2, "cell": {"a": 5.707, "c": 13.19}, "sites": [["Ra", "4a", 0, 0.25, 0.125], ["Mo", "4b", 0, 0.25, 0.625], ["O", "16f", 0.1101, 0.0177, 0.7003]], "relaxed_in": "r²SCAN", "starting_structure": "a guess, made by putting other elements into another crystal's structure, with its cell estimated from like compounds, by learned potentials and a fit to DFT's volumes"}, "ground_state": {"method": "r²SCAN", "program": "dft", "energy_above_hull_meV_per_atom": 0, "magnetic_order": "none"}, "notes_on_the_results": {"notes": ["Two bands meet at the valence top, to within 5 meV."], "on_the_method": {"known_error": "We have no test on bands as narrow as its holes', whose masses depend strongly on the functional, and whose real carriers often hop as small polarons, while in our tests the electrons' masses of 12 semiconductors were 8% off HSE06's."}}, "run_times": {"this_property": ["r²SCAN single point with band energies (12 atoms, 4×4×4 k-mesh, bands at 44 k-points): 22 s on 4 vCPUs (Intel Xeon).", "r²SCAN single point with band energies, 4 runs (12 atoms, 4×4×4 k-mesh): from 20 s (bands at 320 k-points) to 27 s (bands at 264 k-points) on 16 vCPUs (Intel Xeon), summing to 99 s.", "BoltzTraP2, band interpolation and Boltzmann transport (12 atoms, 12 bands, 554 irreducible k-points): 10 s on 4 vCPUs (AMD EPYC).", "Together these used 29 vCPU-minutes."]}}